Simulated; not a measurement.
{"property": "ideal strength in uniaxial strain", "host": "GeTe", "host_structure": "polar rhombohedral", "load": "uniaxial strain normal to (1 1 -2 0)", "series": ["Ideal strengths of polar rhombohedral GeTe", "The ideal strength of polar rhombohedral crystals in uniaxial strain normal to (1 1 -2 0)"], "definition": "The crystal is stretched along z, the normal to (1 1 -2 0), with that plane's lattice held, as in a film on a rigid substrate. Its atoms relax, and its planes may slide. The x axis is along [1 -1 0 0]. The ideal strength is the first peak of the true stress against the engineering strain, along a path that keeps the cell's periodicity and the symmetry that the load leaves. It is an upper bound for a crystal with no defects, and real ones usually fail far below it.", "method": "r²SCAN, PBEsol and RPBE each relaxed the crystal and followed its own path, in VASP 6.6.1 (a patched build), in a cell of 2 atoms with 5,832 k-points and Gaussian smearing of 0.1 eV. All values are from plane waves to 600 eV and the PAW datasets Ge_d_GW and Te (but Te_GW in HSE06). Stresses were corrected for the basis's Pulay stress. An optimiser of ours relaxed whatever the load's symmetry leaves free, until what was left should change the stress by about 1% or 0.02 GPa, though a point, even the peak, can be some 6% high where the crystal is about to give way. The highest point was then nudged, within that symmetry, and relaxed again more tightly. A fall of under 2% or 0.03 GPa isn't counted as a peak. The peak is the highest calculated point, so its strain can be off by half a step, and its stress can be about 2% low. HSE06 is a single point at r²SCAN's peak, on 125 k-points. Its stress is the slope of its energy along that path, with r²SCAN's change to the finer mesh added, so it only estimates its own peak. The runs had no spin, and at the highest stress a start from parallel moments found no lower state. r²SCAN's path was tested near its highest stress, and further back if it was unstable there. The test took the phonons by finite displacements (Phonopy), at the 16 wavevectors of a supercell of 32 atoms with 36 k-points, and long waves in every direction from the elastic constants under that stress. It misses instabilities at other wavevectors, and any that has healed by that strain. Wavevectors are in the conventional cell's reciprocal vectors. A long wave's stiffness isn't given where a phonon at Γ is imaginary. Gaps are those on the k-mesh. There is no spin–orbit coupling, zero-point motion or temperature.", "known_errors": "Values of this sort haven't been checked against measurements. In a sample of cases, a finer k-mesh with less smearing moved most peaks by under 1%, but several metals' by up to 7%. Where a curve pauses, the mesh can also decide whether that pause counts as the first peak, and so change the value severalfold. Single points in a second code, our DFT code, on the same structures gave most peak stresses within 2%, and all over 1 GPa within 6%. Where PBEsol's peak was estimated in the same way as HSE06's, as a test, it missed that functional's own by 1% at the median, but by over 10% in a few cases.", "peak_stress_GPa": {"r2SCAN": 9.06, "PBEsol": 10.2, "RPBE": 7.09, "HSE06": 9.3}, "agreement": "The methods span 3.11 GPa, or 35% of their mean size.", "strain_at_the_peak_percent": {"r2SCAN": 24.0, "PBEsol": 24.0, "RPBE": 24.0}, "how_the_path_ends": {"r2SCAN, PBEsol and RPBE": "The stress passes through a smooth peak."}, "earlier_instability": "In r²SCAN the path becomes unstable at about 4.3% strain and 3.36 GPa, which is 37% of its highest stress, by a long elastic wave that runs along about (-0.3, 1, 0) in x, y and z and moves the atoms along (0, 0, 1). Beyond that the crystal would leave this path. It may fail there, or turn into a less symmetric form that carries more, which wasn't followed.", "peak_stress_over_modulus_under_this_load_r2SCAN": 0.098, "unstrained_crystal": {"space_group": "R3m (160)", "conventional_cell_to_which_the_indices_refer": {"r2SCAN": {"a_ang": 4.19, "c_ang": 11.051, "gamma": 120.0}, "PBEsol": {"a_ang": 4.164, "c_ang": 10.444, "gamma": 120.0}, "RPBE": {"a_ang": 4.261, "c_ang": 11.35, "gamma": 120.0}}, "modulus_under_this_load_from_the_elastic_constants_r2SCAN_GPa": 92, "the_same_from_a_parabola_through_the_path's_first_three_points_r2SCAN_GPa": 94, "structure_r2SCAN": {"cell_ang": [[1.209, -3.684, 2.095], [-2.419, -3.684, 0.0], [1.209, -3.684, -2.095]], "atoms_ang": ["Ge 0.000 -2.564 0.000", "Te 0.000 -8.487 0.000"]}}, "path_r2SCAN": {"columns": ["strain_percent", "stress_GPa", "energy_meV_per_atom", "volume_change_percent", "the_Ge–Te_bond_that_stretches_most_ang", "gap_eV"], "rows": ["0.0 | 0.01 | 0.0 | 0.0 | 3.297 | 0.59", "1.2 | 1.08 | 1.2 | 1.2 | 3.318 | 0.54", "3.0 | 2.5 | 7.0 | 3.0 | 3.355 | 0.46", "6.0 | 4.47 | 25.6 | 6.0 | 3.418 | 0.35", "9.0 | 6.03 | 53.3 | 9.0 | 3.479 | 0.26", "12.0 | 7.22 | 88.3 | 12.0 | 3.546 | 0.2", "15.0 | 8.06 | 128.6 | 15.0 | 3.615 | 0.14", "18.0 | 8.61 | 172.5 | 18.0 | 3.688 | 0.1", "21.0 | 8.98 | 218.8 | 21.0 | 3.758 | 0.06", "24.0 | 9.06 | 266.2 | 24.0 | 3.837 | 0.0", "27.0 | 8.94 | 313.4 | 27.0 | 3.915 | 0.0", "30.0 | 8.59 | 359.5 | 30.0 | 4.0 | 0.0"]}, "tests_of_stability_r2SCAN": {"columns": ["strain_percent", "lowest_phonon", "stiffness_of_the_softest_long_wave_GPa"], "rows": ["3.0 | 1.51 THz at q = (0, 0.25, -1) | 6.9", "6.0 | 1.29 THz at q = (0.25, -0.25, -1) | -8.8", "12.0 | 0.95i THz at q = (0.5, -0.5, 1) | -80.0", "21.0 | 2.27i THz at q = (0.5, -0.5, 1) | –"]}, "path_PBEsol_strain_percent_and_stress_GPa": "0.0 0.0; 1.2 1.25; 3.0 2.92; 6.0 5.23; 9.0 7.05; 12.0 8.39; 15.0 9.29; 18.0 9.82; 21.0 10.1; 24.0 10.2; 27.0 10.2; 30.0 10.1; 33.0 9.73", "path_RPBE_strain_percent_and_stress_GPa": "0.0 0.0; 1.2 0.85; 3.0 1.98; 6.0 3.57; 9.0 4.82; 12.0 5.74; 15.0 6.4; 18.0 6.84; 21.0 7.08; 24.0 7.09; 27.0 6.97; 30.0 6.58", "at_the_highest_stress_r2SCAN": {"space_group": "Cm (8)", "stresses_xx_yy_zz_yz_xz_xy_GPa_tension_positive": [3.2, 0.95, 9.06, 0.0, 0.0, 0.5], "bonds_in_the_cell_with_their_lengths_unstrained_and_here_ang": ["2 Ge–Te: 3.30 to 3.84", "2 Ge–Te: 2.82 to 3.06", "1 Ge–Te: 3.30 to 3.43", "1 Ge–Te: 2.82 to 2.77"], "structure": {"cell_ang": [[1.209, -3.684, 2.598], [-2.419, -3.684, 0.0], [1.209, -3.684, -2.598]], "atoms_ang": ["Ge 0.043 -2.429 0.000", "Te -0.043 -8.622 0.000"]}}, "gaps_there_on_HSE06's_mesh_eV": {"HSE06": 0.57, "r2SCAN": 0.32}, "run_times": ["r²SCAN relaxation of the crystal, in VASP (2 atoms): 570 s on 16 vCPUs (AMD EPYC).", "r²SCAN relaxations along the path, in VASP, 3 runs (2 atoms): 1,353 to 1,793 s each on 16 vCPUs (AMD EPYC).", "r²SCAN single point at the peak, and a trial of moments, in VASP (2 atoms): 1,218 s on 16 vCPUs (AMD EPYC).", "HSE06 single point at the peak, in VASP (2 atoms): 333 s on 32 vCPUs (AMD EPYC).", "r²SCAN single point at the peak, in VASP (2 atoms): 27 s on 16 vCPUs (AMD EPYC).", "r²SCAN phonons and stiffness of the unstrained crystal, in VASP (32 atoms): 3,924 s on 32 vCPUs (AMD EPYC).", "r²SCAN phonons and stiffness of the strained crystal, in VASP, 4 runs (32 atoms): 3,901 to 7,201 s each on 32 vCPUs (AMD EPYC, Intel Xeon).", "PBEsol relaxation of the crystal, in VASP (2 atoms): 159 s on 16 vCPUs (AMD EPYC).", "PBEsol relaxations along the path, in VASP, 2 runs (2 atoms): 216 to 1,357 s each on 16 vCPUs (AMD EPYC, Intel Xeon).", "RPBE relaxation of the crystal, in VASP (2 atoms): 196 s on 16 vCPUs (AMD EPYC).", "RPBE relaxations along the path, in VASP, 2 runs (2 atoms): 290 to 1,465 s each on 16 vCPUs (AMD EPYC)."]}